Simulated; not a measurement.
{"material": "P-6m2 WN(0001) on P2₁ HfZrO₄(102) [ferroelectric hafnia (210)]", "family": "metals on semiconductors and insulators", "design": {"substrate": "HfZrO4 P2_1", "film": "WN", "fit": 1}, "method": "One abrupt interface between two stoichiometric slabs in vacuum, at 0 K, with the film strained to the substrate. Indices are on the axes of each space group's standard setting. Each crystal was relaxed beforehand in r²SCAN+rVV10 in VASP. The learned potential PET-MAD ranked its faces and endings, and with D3 chose the arrangement, and but for magnetic metals and some other magnets set the film's thinning and inner displacements and each slab's far face, which DFT holds as they are. r²SCAN+rVV10 in our DFT code (PAW, 480 eV, dipole correction) relaxed up to 6 Å on each side of the interface, and the same atoms of each slab alone, for up to three pairs of endings. The values are those of the pair with the highest work of separation less the cost of its two cuts, which is the potential's less what the bare slabs gain in DFT. Band edges are those of the unstrained bulk crystals in HSE06, plus any spin–orbit shift from r²SCAN in VASP, lined up by the atoms' potentials in each slab's middle, and followed to the interface along any field there.", "check_against_measurements": {"summary": "The barriers were compared with published measurements on 249 pairs, whatever face was measured and with a pair's two barriers related by its measured gap, and were 0.45 eV off for electrons and 0.53 for holes (root mean square), with the largest misses on wide gaps. Their differences between two substrates under one metal beat predicting none, though for electrons only narrowly without the gaps of over 5 eV, but those between two metals on one substrate didn't: they were 0.44 eV off against 0.38, though 70% of those measured at 0.2 eV or more had the right sign. The works were compared with those of 62 pairs, mostly from liquid drops on ceramics or glass and then raised by 28% (the median by which the solid metals' calculated surface energies exceed their liquids' measured surface tensions), and were 0.76 J/m² too high on average, most of all on nitrides, SiC and diamond, and their differences were worse than predicting none (1.04 against 0.54 J/m²). The dipole is unchecked. Where two metals' barriers were calculated to differ by 0.65 eV or more, the measured difference was typically a third of that, so a ranking of metals is the calculation's, and may not hold in real contacts. The 25 electron barriers that were calculated at 0.6 eV or less, with 1.5 eV or more for holes, were 0.5 eV too low on average. About a fifth of the library was added after this comparison: most of its magnets, ordered alloys and semimetals, every crystal of over 24 atoms, and those with Pr, Nd or a noble gas. Eleven electron barriers with those metals, seven of them Cr's, were then 0.77 eV off, or 0.43 without Cr on BN, which was 2.2 eV too low. Three more were stopped unfinished.", "properties": {"electron barrier": {"bar": "missed, with an error in a change of substrate of 0.63 eV, against a bar of 0.40 and 1.31 for predicting no change", "least_change_taken_as_resolved": "0.65 eV"}, "hole barrier": {"bar": "missed, with an error in a change of substrate of 0.80 eV, against a bar of 0.40 and 1.71 for predicting no change", "least_change_taken_as_resolved": "0.8 eV"}}, "failed": {"a barrier's change between two metals on one substrate": "an error of 0.44 eV, against a bar of 0.40 and 0.38 for predicting no change", "work of separation": "an error in a change of 1.04 J/m², against a bar of 0.45 and 0.54 for predicting no change"}}, "known_limit": "Against measurements of liquid metals on crystals with a gap, this method's works of separation did worse than predicting no change. They are those of ideal, clean faces, and can be many times the measured ones, above all on diamond, SiC and nitrides.", "warnings": ["HfZrO₄ is a small ordered cell, which stands for a crystal whose mixed atoms are usually disordered. Its gap and band edges may differ from a random one's by a few tenths of an eV.", "Nothing tests how far the two crystals would react in time, or whether this interface could be grown. Other faces, endings or oxygen contents can give very different values."], "substrate": {"formula": "HfZrO4", "space_group": "P2_1", "lattice_lengths_A": [5.039, 5.06, 5.247], "face": "(102)", "cells_in_the_ending": 1, "outer_planes_before_relaxing": "ZrO, HfO₂ at 0.4 Å, O₃ at 0.9 Å, HfO at 1.3 Å", "on_the_relaxed_bare_face": "each element's outermost atom lies at a depth of 0.0 Å for O, 0.7 Å for Hf and 0.8 Å for Zr", "hse06_gap_eV": 5.72, "r2scan_rvv10_gap_without_spin_orbit_coupling_eV": 4.6, "spin_orbit_coupling_included": true, "bare_ionisation_energy_eV": 7.65, "bare_electron_affinity_eV": 1.93}, "film": {"formula": "WN", "space_group": "P-6m2", "lattice_lengths_A": [2.845, 2.845, 2.888], "face": "(0001)", "cells_in_the_ending": 1, "outer_planes_before_relaxing": "W, N at 1.4 Å, W at 2.9 Å", "on_the_relaxed_bare_face": "each element's outermost atom lies at a depth of 0.0 Å for W and 1.4 Å for N", "note": "The lattice lengths are the unstrained crystal's, and the bare levels the strained film's.", "bare_work_function_eV": 5.24}, "fit": "8 cells of WN(0001) on 1 of HfZrO₄(102), with [10-10] along [010], in 57.5 Å² and 160 atoms; the film is strained by +2.7% and −0.1% in the plane and −0.8% along its normal", "values": {"electron_barrier_eV": 1.91, "hole_barrier_eV": 3.81, "work_of_separation_J_per_m2": 2.3, "shortest_distance_across_A": 1.97, "interface_dipole_eV": 1.4}, "standard_errors": {}, "definitions": {"electron_barrier_eV": "The substrate's conduction edge less the Fermi level.", "hole_barrier_eV": "The Fermi level less the substrate's valence edge.", "work_of_separation_J_per_m2": "The energy to part the interface into two relaxed slabs, with the film still strained.", "shortest_distance_across_A": "The shortest distance between an atom of the substrate and one of the film.", "interface_dipole_eV": "How far joining raises the film's levels against the substrate's, from where a common vacuum level puts them."}, "search": ["the learned potential PET-MAD, with D3's dispersion, relaxed 32 placings of 2 pairs of endings, and has a work of separation of 1.94 J/m² for this one", "HfZrO₄ ends, before relaxing and in one cell of its face, in ZrO, HfO₂ at 0.4 Å, O₃ at 0.9 Å, HfO at 1.3 Å", "WN ends, before relaxing and in one cell of its face, in W, N at 1.4 Å, W at 2.9 Å", "HfZrO₄'s indices are on its ordered cell's axes, and its (102) is the (210) face of its parent ferroelectric hafnia"], "other_endings": ["in the same DFT with WN ending in N, W at 1.4 Å, N at 2.9 Å, which ranks 1.59 J/m² behind: electron barrier 4.88 eV, hole barrier 0.84 eV, dipole +0.25 eV and work of separation 0.71 J/m², with a bare work function of 7.06 eV for WN and N–Hf nearest across (its joined cell's furthest atom, of O, moved 0.47 Å; less sure, for a field in a slab)"], "bonding": "shortest distance across 1.97 Å (W–O, the film's atom first); contacts within 1.17 times their covalent radii and 0.7 Å of both atoms' shortest: W–O 7.0 per nm² at 1.97–2.13 Å, W–Zr 3.5 per nm² at 2.80–3.83 Å, W–Hf 3.5 per nm² at 2.81–3.55 Å", "structure": {"cell_A": [[5.06, 0.0, 0.0], [0.0, 11.364, 0.0], [0.0, 0.0, 43.2]], "symbols": "O Zr Hf O O O O O O Hf Zr O O Zr Hf O O O O O O Hf Zr O O Zr Hf O O O O O O Hf Zr O O Zr Hf O O O O O O Hf Zr O O Zr Hf O O O O O O Hf Zr O O Zr Hf O O O O O O Hf Zr O O Zr Hf O O O O O O Hf Zr O O Zr Hf O O O O O O Hf Zr O N W N W N W N W N W N W N W N W N W N W N W N W N W N W N W N W N W N W N W N W N W N W N W N W N W N W N W N W N W N W N W N W", "substrate_atoms": 96, "positions_from_the_learned_potential_A": [[4.17, 6.34, 6.72], [2.98, 5.01, 7.54], [4.89, 10.66, 7.41], [3.86, 0.82, 6.75], [3.68, 9.04, 7.51], [1.1, 8.94, 7.69], [4.1, 3.39, 7.71], [1.58, 3.36, 7.79], [1.57, 0.05, 8.11], [2.76, 1.75, 8.15], [4.93, 7.43, 8.24], [1.62, 6.2, 8.45], [4.12, 10.9, 9.21], [2.41, 9.54, 9.13], [0.18, 3.65, 9.4], [4.08, 5.52, 9.26], [3.9, 2.05, 9.83], [1.35, 1.99, 10.04], [3.73, 8.04, 9.96], [1.19, 8.0, 10.15], [1.83, 4.45, 10.45], [2.45, 6.37, 10.48], [0.04, 0.49, 10.8], [1.76, 10.67, 10.77], [4.41, 3.86, 11.47], [2.59, 2.76, 11.56], [5.04, 8.24, 11.82], [4.31, 10.13, 11.83], [3.78, 6.53, 12.13], [1.25, 6.46, 12.28], [3.78, 1.19, 12.33], [1.25, 1.12, 12.49], [1.8, 8.88, 12.76], [2.52, 10.78, 12.78], [5.04, 4.94, 13.07], [1.83, 3.84, 13.1], [4.36, 8.28, 13.84], [2.51, 7.18, 13.87], [5.05, 1.33, 14.16], [4.34, 3.24, 14.18], [3.78, 11.0, 14.45], [1.25, 10.93, 14.61], [3.78, 5.66, 14.66], [1.25, 5.59, 14.81], [1.8, 1.99, 15.09], [2.52, 3.89, 15.11], [5.04, 9.41, 15.4], [1.83, 8.31, 15.43], [4.36, 1.39, 16.17], [2.51, 0.29, 16.2], [5.05, 5.8, 16.49], [4.34, 7.71, 16.51], [3.78, 4.1, 16.78], [1.25, 4.03, 16.94], [3.78, 10.13, 16.99], [1.25, 10.06, 17.14], [1.8, 6.46, 17.41], [2.52, 8.36, 17.44], [5.04, 2.51, 17.73], [1.83, 1.41, 17.75], [4.36, 5.86, 18.5], [2.51, 4.76, 18.52], [5.05, 10.27, 18.81], [4.34, 0.81, 18.84], [3.78, 8.57, 19.11], [1.25, 8.5, 19.26], [3.78, 3.24, 19.31], [1.26, 3.14, 19.55], [1.74, 10.95, 19.82], [2.54, 1.44, 19.75], [5.06, 6.96, 20.02], [1.81, 5.85, 20.11], [4.28, 10.37, 20.82], [2.53, 9.18, 20.86], [4.99, 3.35, 21.14], [4.25, 5.24, 21.04], [3.77, 1.68, 21.41], [1.22, 1.65, 21.78], [3.82, 7.69, 21.54], [1.31, 7.52, 21.98], [1.4, 4.24, 22.39], [2.64, 5.85, 22.09], [5.04, 0.04, 22.34], [1.78, 10.3, 22.43], [3.92, 3.62, 23.05], [2.46, 2.26, 23.31], [0.1, 7.85, 23.57], [4.32, 9.65, 23.39], [3.88, 6.3, 23.68], [1.3, 6.22, 24.62], [3.78, 0.8, 23.79], [1.32, 0.54, 24.61], [1.5, 8.81, 24.7], [2.7, 10.41, 24.36], [5.05, 4.67, 24.4], [1.37, 3.17, 24.75], [0.46, 10.3, 36.48], [3.86, 10.3, 35.37], [0.5, 10.3, 33.82], [3.89, 10.3, 32.47], [0.51, 10.29, 31.07], [3.91, 10.3, 29.61], [0.57, 10.3, 28.24], [3.88, 10.3, 26.94], [0.46, 1.78, 36.48], [3.86, 1.77, 35.37], [0.5, 1.77, 33.82], [3.89, 1.77, 32.47], [0.5, 1.77, 31.06], [3.91, 1.76, 29.6], [0.54, 1.78, 28.23], [3.87, 1.75, 26.86], [2.99, 0.36, 36.48], [1.33, 0.35, 35.37], [3.04, 0.35, 33.82], [1.36, 0.35, 32.47], [3.05, 0.35, 31.06], [1.36, 0.36, 29.61], [2.98, 0.37, 28.26], [1.3, 0.41, 26.63], [0.46, 4.62, 36.48], [3.86, 4.61, 35.37], [0.5, 4.61, 33.82], [3.89, 4.61, 32.47], [0.5, 4.61, 31.07], [3.91, 4.61, 29.62], [0.57, 4.62, 28.25], [3.91, 4.61, 26.93], [2.99, 3.2, 36.48], [1.33, 3.19, 35.37], [3.04, 3.19, 33.82], [1.36, 3.19, 32.47], [3.05, 3.19, 31.06], [1.35, 3.19, 29.64], [2.99, 3.16, 28.27], [1.41, 3.19, 26.73], [0.46, 7.46, 36.48], [3.86, 7.46, 35.37], [0.5, 7.45, 33.82], [3.89, 7.45, 32.47], [0.5, 7.45, 31.06], [3.91, 7.45, 29.59], [0.55, 7.45, 28.22], [3.9, 7.45, 26.87], [2.99, 6.04, 36.48], [1.33, 6.03, 35.37], [3.04, 6.03, 33.82], [1.36, 6.03, 32.47], [3.05, 6.03, 31.06], [1.35, 6.03, 29.62], [2.98, 6.04, 28.28], [1.42, 6.11, 26.66], [2.99, 8.88, 36.48], [1.33, 8.88, 35.37], [3.04, 8.87, 33.82], [1.36, 8.88, 32.47], [3.05, 8.87, 31.06], [1.35, 8.87, 29.63], [2.99, 8.86, 28.26], [1.37, 8.88, 26.69]], "relaxed_positions_A": [[4.17, 6.34, 6.72], [2.98, 5.01, 7.54], [4.89, 10.66, 7.41], [3.86, 0.82, 6.75], [3.68, 9.04, 7.51], [1.1, 8.94, 7.69], [4.1, 3.39, 7.71], [1.58, 3.36, 7.79], [1.57, 0.05, 8.11], [2.76, 1.75, 8.15], [4.93, 7.43, 8.24], [1.62, 6.2, 8.45], [4.12, 10.9, 9.21], [2.41, 9.54, 9.13], [0.18, 3.65, 9.4], [4.08, 5.52, 9.26], [3.9, 2.05, 9.83], [1.35, 1.99, 10.04], [3.73, 8.04, 9.96], [1.19, 8.0, 10.15], [1.83, 4.45, 10.45], [2.45, 6.37, 10.48], [0.04, 0.49, 10.8], [1.76, 10.67, 10.77], [4.41, 3.86, 11.47], [2.59, 2.76, 11.56], [5.04, 8.24, 11.82], [4.31, 10.13, 11.83], [3.78, 6.53, 12.13], [1.25, 6.46, 12.28], [3.78, 1.19, 12.33], [1.25, 1.12, 12.49], [1.8, 8.88, 12.76], [2.52, 10.78, 12.78], [5.04, 4.94, 13.07], [1.83, 3.84, 13.1], [4.36, 8.28, 13.84], [2.51, 7.18, 13.87], [5.05, 1.33, 14.16], [4.34, 3.24, 14.18], [3.78, 11.0, 14.45], [1.25, 10.93, 14.61], [3.78, 5.66, 14.66], [1.25, 5.59, 14.81], [1.8, 1.99, 15.09], [2.52, 3.89, 15.11], [5.04, 9.41, 15.4], [1.83, 8.31, 15.43], [4.36, 1.39, 16.17], [2.51, 0.29, 16.2], [5.05, 5.8, 16.49], [4.34, 7.71, 16.51], [3.78, 4.1, 16.78], [1.25, 4.03, 16.94], [3.78, 10.13, 16.99], [1.25, 10.06, 17.14], [1.8, 6.46, 17.41], [2.52, 8.36, 17.44], [5.04, 2.51, 17.73], [1.83, 1.41, 17.75], [4.36, 5.86, 18.5], [2.51, 4.76, 18.52], [5.05, 10.27, 18.81], [4.34, 0.81, 18.84], [3.78, 8.57, 19.11], [1.25, 8.5, 19.26], [3.78, 3.24, 19.31], [1.25, 3.13, 19.53], [1.76, 10.94, 19.79], [2.53, 1.44, 19.78], [5.06, 6.95, 20.05], [1.81, 5.84, 20.1], [4.31, 10.36, 20.81], [2.55, 9.19, 20.87], [4.99, 3.35, 21.15], [4.24, 5.24, 21.04], [3.78, 1.67, 21.4], [1.24, 1.65, 21.76], [3.8, 7.68, 21.53], [1.29, 7.51, 21.97], [1.4, 4.24, 22.37], [2.64, 5.86, 22.13], [5.08, 0.03, 22.37], [1.82, 10.3, 22.41], [3.92, 3.61, 23.05], [2.47, 2.23, 23.32], [0.13, 7.85, 23.6], [4.33, 9.64, 23.37], [3.91, 6.29, 23.66], [1.34, 6.21, 24.55], [3.82, 0.8, 23.78], [1.34, 0.53, 24.53], [1.53, 8.83, 24.69], [2.74, 10.43, 24.39], [5.08, 4.67, 24.38], [1.39, 3.17, 24.73], [0.45, 10.28, 36.45], [3.85, 10.28, 35.34], [0.5, 10.28, 33.79], [3.89, 10.28, 32.44], [0.47, 10.28, 31.04], [3.89, 10.28, 29.55], [0.58, 10.29, 28.26], [3.89, 10.29, 26.95], [0.45, 1.76, 36.45], [3.85, 1.76, 35.34], [0.5, 1.76, 33.79], [3.89, 1.76, 32.44], [0.49, 1.76, 31.04], [3.89, 1.75, 29.59], [0.52, 1.78, 28.2], [3.88, 1.74, 26.84], [2.98, 0.34, 36.45], [1.32, 0.34, 35.34], [3.03, 0.33, 33.79], [1.36, 0.34, 32.44], [3.04, 0.32, 31.01], [1.34, 0.34, 29.6], [2.91, 0.39, 28.15], [1.31, 0.41, 26.66], [0.45, 4.6, 36.45], [3.85, 4.6, 35.34], [0.5, 4.6, 33.79], [3.89, 4.6, 32.44], [0.48, 4.59, 31.02], [3.89, 4.59, 29.57], [0.6, 4.61, 28.18], [3.94, 4.58, 26.93], [2.98, 3.18, 36.45], [1.32, 3.18, 35.34], [3.03, 3.18, 33.79], [1.36, 3.18, 32.44], [3.03, 3.18, 31.04], [1.31, 3.17, 29.61], [2.95, 3.14, 28.23], [1.41, 3.19, 26.7], [0.45, 7.44, 36.45], [3.85, 7.44, 35.34], [0.5, 7.44, 33.79], [3.89, 7.44, 32.44], [0.48, 7.44, 31.03], [3.88, 7.44, 29.57], [0.57, 7.43, 28.16], [3.91, 7.44, 26.88], [2.98, 6.02, 36.45], [1.32, 6.02, 35.34], [3.03, 6.02, 33.79], [1.36, 6.02, 32.44], [3.04, 6.02, 31.06], [1.31, 6.02, 29.59], [2.95, 6.02, 28.26], [1.43, 6.11, 26.64], [2.98, 8.86, 36.45], [1.32, 8.86, 35.34], [3.03, 8.86, 33.79], [1.36, 8.86, 32.44], [3.04, 8.86, 31.02], [1.33, 8.85, 29.61], [2.91, 8.84, 28.19], [1.38, 8.86, 26.67]], "largest_force_eV_per_A": 0.054}, "run_times": ["structure search with the learned potential PET-MAD and D3 (160 atoms): 386 s on 16 vCPUs (Intel Xeon).", "r²SCAN+rVV10 potentials and edges of a bulk crystal in our DFT code (12 atoms): 9 s on 16 vCPUs (AMD EPYC).", "HSE06 band edges of a bulk crystal in our DFT code (12 atoms): 15 s on 16 vCPUs (Intel Xeon).", "r²SCAN+rVV10 relaxation of a slab in our DFT code, 5 runs (64 to 160 atoms): 45 to 869 s each on 16 vCPUs (AMD EPYC).", "r²SCAN+rVV10 single point of a slab in our DFT code, 5 runs (64 to 160 atoms): 26 to 488 s each on 16 vCPUs (AMD EPYC)."]}